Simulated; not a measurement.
{"series": "Diffusion of P along grain boundaries of Ir (fcc)", "what_changes": "the boundary", "about": "These values are gathered from the members' own records, and the series may have further members that aren't given here. A pair of members is compared in the methods that have both. The methods disagree on it if two put it in opposite orders, each by more than any stated margin, and it's otherwise too close to tell if one is within that margin. Signs are counted likewise. A percentage is null where the mean size is within the margin. Agreement between methods doesn't show that they're right.", "quantities": [{"quantity": "activation energy in the easiest direction, in eV", "methods_and_checks": ["r²SCAN forms and saddles in the DFT code, from a learned potential's search, with the other methods as single points on those structures, scaled to their own lattices. They're at 0 K, with one defect in a small periodic cell. Each activation energy counts from the lowest state in its own cell, so a boundary that binds the mover can have a higher one than the crystal and still carry more. H, B, C, N and O were made to travel only as interstitials. This sort missed its lab check, of activation energies in metals. Differences between guests in one metal were off by 0.41 eV, or 148% of their measured size. Differences between metals' self-diffusion were off by 0.50 eV, or 54% of their measured size. Most guests' measurements are of the triple product, which includes segregation, and were compared with the route's top over the guest in the perfect crystal. The median of three of our higher-energy boundaries stood for a polycrystal. Each was taken in its easiest direction, though a real polycrystal needs the harder ones too."], "members": [{"member": "Σ3 (111)[1-10] symmetric tilt boundary", "r²SCAN": 1.8, "PBEsol": 2.33, "RPBE": 1.81}, {"member": "Σ11 (113)[1-10] symmetric tilt boundary", "r²SCAN": 2.25, "PBEsol": 2.68, "RPBE": 2.13}, {"member": "Σ3 (112)[1-10] symmetric tilt boundary", "r²SCAN": 1.16, "PBEsol": 1.22, "RPBE": 1.07}, {"member": "Σ9 (221)[1-10] symmetric tilt boundary", "r²SCAN": 0.83, "PBEsol": 0.86, "RPBE": 0.74}, {"member": "Σ5 (001) twist boundary", "r²SCAN": 2.02, "PBEsol": 2.11, "RPBE": 1.8}, {"member": "Σ7 (321)[-111] symmetric tilt boundary", "r²SCAN": 1.71, "PBEsol": 1.94, "RPBE": 1.58}, {"member": "Σ9 (114)[1-10] symmetric tilt boundary", "r²SCAN": 1.08, "PBEsol": 1.1, "RPBE": 0.98}, {"member": "Σ5 (210)[001] symmetric tilt boundary", "r²SCAN": 1.74, "PBEsol": 1.79, "RPBE": 1.55}, {"member": "Σ5 (310)[001] symmetric tilt boundary", "r²SCAN": 1.61, "PBEsol": 1.77, "RPBE": 1.49}], "agreement": {"margin": 0.05, "all methods": {"on_each_member's_sign": {"agree": 9, "disagree": 0}, "on_each_pair's_order": {"agree": 33, "disagree": 1, "too_close_to_tell": 2}}, "PBEsol against r²SCAN": {"on_each_member's_sign": {"agree": 9, "disagree": 0}, "on_each_pair's_order": {"agree": 33, "disagree": 1, "too_close_to_tell": 2}, "mean_difference": 0.178, "mean_absolute_difference_as_percent_of_the_mean_size": 11.3, "mean_absolute_difference_in_changes_between_members_as_percent_of_their_mean_size": 37.3}, "RPBE against r²SCAN": {"on_each_member's_sign": {"agree": 9, "disagree": 0}, "on_each_pair's_order": {"agree": 34, "disagree": 0, "too_close_to_tell": 2}, "mean_difference": -0.117, "mean_absolute_difference_as_percent_of_the_mean_size": 7.5, "mean_absolute_difference_in_changes_between_members_as_percent_of_their_mean_size": 13.3}}}, {"quantity": "segregation energy of the lowest state, in eV (negative where it's bound)", "methods_and_checks": ["r²SCAN forms and saddles in the DFT code, from a learned potential's search, with the other methods as single points on those structures, scaled to their own lattices. They're at 0 K, with one defect in a small periodic cell. Each activation energy counts from the lowest state in its own cell, so a boundary that binds the mover can have a higher one than the crystal and still carry more. H, B, C, N and O were made to travel only as interstitials. This sort missed its lab check, of activation energies in metals. Differences between guests in one metal were off by 0.41 eV, or 148% of their measured size. Differences between metals' self-diffusion were off by 0.50 eV, or 54% of their measured size. Most guests' measurements are of the triple product, which includes segregation, and were compared with the route's top over the guest in the perfect crystal. The median of three of our higher-energy boundaries stood for a polycrystal. Each was taken in its easiest direction, though a real polycrystal needs the harder ones too."], "members": [{"member": "Σ3 (111)[1-10] symmetric tilt boundary", "r²SCAN": -0.18, "PBEsol": -0.2, "RPBE": -0.18}, {"member": "Σ11 (113)[1-10] symmetric tilt boundary", "r²SCAN": -0.98, "PBEsol": -0.98, "RPBE": -0.88}, {"member": "Σ3 (112)[1-10] symmetric tilt boundary", "r²SCAN": -1.37, "PBEsol": -1.23, "RPBE": -1.26}, {"member": "Σ9 (221)[1-10] symmetric tilt boundary", "r²SCAN": -2.12, "PBEsol": -2.01, "RPBE": -1.92}, {"member": "Σ5 (001) twist boundary", "r²SCAN": -1.62, "PBEsol": -1.51, "RPBE": -1.45}, {"member": "Σ7 (321)[-111] symmetric tilt boundary", "r²SCAN": -2.0, "PBEsol": -1.94, "RPBE": -1.82}, {"member": "Σ9 (114)[1-10] symmetric tilt boundary", "r²SCAN": -2.23, "PBEsol": -2.13, "RPBE": -2.04}, {"member": "Σ5 (210)[001] symmetric tilt boundary", "r²SCAN": -2.17, "PBEsol": -2.1, "RPBE": -1.96}, {"member": "Σ5 (310)[001] symmetric tilt boundary", "r²SCAN": -2.36, "PBEsol": -2.26, "RPBE": -2.15}], "agreement": {"margin": 0.05, "all methods": {"on_each_member's_sign": {"agree": 9, "disagree": 0}, "on_each_pair's_order": {"agree": 34, "disagree": 0, "too_close_to_tell": 2}}, "PBEsol against r²SCAN": {"on_each_member's_sign": {"agree": 9, "disagree": 0}, "on_each_pair's_order": {"agree": 34, "disagree": 0, "too_close_to_tell": 2}, "mean_difference": 0.0744, "mean_absolute_difference_as_percent_of_the_mean_size": 4.7, "mean_absolute_difference_in_changes_between_members_as_percent_of_their_mean_size": 7.5}, "RPBE against r²SCAN": {"on_each_member's_sign": {"agree": 9, "disagree": 0}, "on_each_pair's_order": {"agree": 35, "disagree": 0, "too_close_to_tell": 1}, "mean_difference": 0.152, "mean_absolute_difference_as_percent_of_the_mean_size": 9.1, "mean_absolute_difference_in_changes_between_members_as_percent_of_their_mean_size": 9.4}}}, {"quantity": "activation energy in the easiest direction less the perfect crystal's, in eV", "methods_and_checks": ["r²SCAN forms and saddles in the DFT code, from a learned potential's search, with the other methods as single points on those structures, scaled to their own lattices. They're at 0 K, with one defect in a small periodic cell. Each activation energy counts from the lowest state in its own cell, so a boundary that binds the mover can have a higher one than the crystal and still carry more. H, B, C, N and O were made to travel only as interstitials. This sort missed its lab check, of activation energies in metals. Differences between guests in one metal were off by 0.41 eV, or 148% of their measured size. Differences between metals' self-diffusion were off by 0.50 eV, or 54% of their measured size. Most guests' measurements are of the triple product, which includes segregation, and were compared with the route's top over the guest in the perfect crystal. The median of three of our higher-energy boundaries stood for a polycrystal. Each was taken in its easiest direction, though a real polycrystal needs the harder ones too."], "members": [{"member": "Σ3 (111)[1-10] symmetric tilt boundary", "r²SCAN": -0.33, "PBEsol": -0.25, "RPBE": -0.25}, {"member": "Σ11 (113)[1-10] symmetric tilt boundary", "r²SCAN": 0.12, "PBEsol": 0.09, "RPBE": 0.08}, {"member": "Σ3 (112)[1-10] symmetric tilt boundary", "r²SCAN": -0.97, "PBEsol": -1.37, "RPBE": -0.99}, {"member": "Σ9 (221)[1-10] symmetric tilt boundary", "r²SCAN": -1.3, "PBEsol": -1.73, "RPBE": -1.31}, {"member": "Σ5 (001) twist boundary", "r²SCAN": -0.11, "PBEsol": -0.48, "RPBE": -0.26}, {"member": "Σ7 (321)[-111] symmetric tilt boundary", "r²SCAN": -0.41, "PBEsol": -0.65, "RPBE": -0.47}, {"member": "Σ9 (114)[1-10] symmetric tilt boundary", "r²SCAN": -1.05, "PBEsol": -1.49, "RPBE": -1.08}, {"member": "Σ5 (210)[001] symmetric tilt boundary", "r²SCAN": -0.39, "PBEsol": -0.8, "RPBE": -0.51}, {"member": "Σ5 (310)[001] symmetric tilt boundary", "r²SCAN": -0.52, "PBEsol": -0.81, "RPBE": -0.56}], "agreement": {"margin": 0.05, "all methods": {"on_each_member's_sign": {"agree": 9, "disagree": 0}, "on_each_pair's_order": {"agree": 33, "disagree": 1, "too_close_to_tell": 2}}, "PBEsol against r²SCAN": {"on_each_member's_sign": {"agree": 9, "disagree": 0}, "on_each_pair's_order": {"agree": 33, "disagree": 1, "too_close_to_tell": 2}, "mean_difference": -0.281, "mean_absolute_difference_as_percent_of_the_mean_size": 51.7, "mean_absolute_difference_in_changes_between_members_as_percent_of_their_mean_size": 37.6}, "RPBE against r²SCAN": {"on_each_member's_sign": {"agree": 9, "disagree": 0}, "on_each_pair's_order": {"agree": 33, "disagree": 0, "too_close_to_tell": 3}, "mean_difference": -0.0433, "mean_absolute_difference_as_percent_of_the_mean_size": 10.6, "mean_absolute_difference_in_changes_between_members_as_percent_of_their_mean_size": 13.5}}}, {"quantity": "activation energy of that mover's dilute flux in the easiest direction less the perfect crystal's, in eV (with the segregation energy counted)", "methods_and_checks": ["r²SCAN forms and saddles in the DFT code, from a learned potential's search, with the other methods as single points on those structures, scaled to their own lattices. They're at 0 K, with one defect in a small periodic cell. Each activation energy counts from the lowest state in its own cell, so a boundary that binds the mover can have a higher one than the crystal and still carry more. H, B, C, N and O were made to travel only as interstitials. This sort missed its lab check, of activation energies in metals. Differences between guests in one metal were off by 0.41 eV, or 148% of their measured size. Differences between metals' self-diffusion were off by 0.50 eV, or 54% of their measured size. Most guests' measurements are of the triple product, which includes segregation, and were compared with the route's top over the guest in the perfect crystal. The median of three of our higher-energy boundaries stood for a polycrystal. Each was taken in its easiest direction, though a real polycrystal needs the harder ones too."], "members": [{"member": "Σ3 (111)[1-10] symmetric tilt boundary", "r²SCAN": -0.51, "PBEsol": -0.45, "RPBE": -0.43}, {"member": "Σ11 (113)[1-10] symmetric tilt boundary", "r²SCAN": -0.86, "PBEsol": -0.89, "RPBE": -0.81}, {"member": "Σ3 (112)[1-10] symmetric tilt boundary", "r²SCAN": -2.33, "PBEsol": -2.6, "RPBE": -2.25}, {"member": "Σ9 (221)[1-10] symmetric tilt boundary", "r²SCAN": -3.41, "PBEsol": -3.74, "RPBE": -3.23}, {"member": "Σ5 (001) twist boundary", "r²SCAN": -1.73, "PBEsol": -1.98, "RPBE": -1.7}, {"member": "Σ7 (321)[-111] symmetric tilt boundary", "r²SCAN": -2.41, "PBEsol": -2.59, "RPBE": -2.29}, {"member": "Σ9 (114)[1-10] symmetric tilt boundary", "r²SCAN": -3.28, "PBEsol": -3.62, "RPBE": -3.12}, {"member": "Σ5 (210)[001] symmetric tilt boundary", "r²SCAN": -2.56, "PBEsol": -2.91, "RPBE": -2.47}, {"member": "Σ5 (310)[001] symmetric tilt boundary", "r²SCAN": -2.88, "PBEsol": -3.07, "RPBE": -2.71}], "agreement": {"margin": 0.05, "all methods": {"on_each_member's_sign": {"agree": 9, "disagree": 0}, "on_each_pair's_order": {"agree": 35, "disagree": 0, "too_close_to_tell": 1}}, "PBEsol against r²SCAN": {"on_each_member's_sign": {"agree": 9, "disagree": 0}, "on_each_pair's_order": {"agree": 35, "disagree": 0, "too_close_to_tell": 1}, "mean_difference": -0.209, "mean_absolute_difference_as_percent_of_the_mean_size": 10.0, "mean_absolute_difference_in_changes_between_members_as_percent_of_their_mean_size": 13.8}, "RPBE against r²SCAN": {"on_each_member's_sign": {"agree": 9, "disagree": 0}, "on_each_pair's_order": {"agree": 35, "disagree": 0, "too_close_to_tell": 1}, "mean_difference": 0.107, "mean_absolute_difference_as_percent_of_the_mean_size": 4.8, "mean_absolute_difference_in_changes_between_members_as_percent_of_their_mean_size": 5.4}}}]}